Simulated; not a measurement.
{"material": "One layer of ZrS₂ on one polar layer of CuGaP₂Se₆, in both of its polarities", "series": ["One layer of a semiconductor on one of CuGaP₂Se₆: the semiconductor, and with it the polar layer's strain changes", "One layer of ZrS₂ on one polar layer: the polar layer, and with it that layer's strain changes"], "method": "Plane-wave PAW DFT in VASP, with static nuclei and a dipole correction, for a free-standing stack. It's relaxed in r²SCAN+rVV10 at 600 eV and 6×6 k-points, and again in each of rev-vdW-DF2 and optB86b-vdW, on that method's own lattice. The cell has √3×√3 of the semiconductor, on its own lattice, over 1×1 of the polar layer, which is strained to fit it. Their lattices are 30° apart. HSE06-D3(BJ) gives single points on the r²SCAN+rVV10 structures, at 450 eV and 3×3 k-points. Levels are generalised Kohn–Sham ones, on the mesh and the lines of symmetry, or for HSE06 on its mesh and at the main method's edges and valleys. Spin–orbit coupling is left out unless it's named, and starts with spin were tried in r²SCAN+rVV10. Each layer's type of structure is assumed, and it may never have been made in that form. In each polarity, every registry in which the layers share a threefold axis was roughly relaxed in rev-vdW-DF2, with the semiconductor as it is and turned by 60°, and all methods take the lowest. No lower symmetry was tried. Where the gap is small in rev-vdW-DF2 with spin–orbit coupling and optB86b-vdW, the levels, the step and any moved electrons are from a single point with a smearing of 0.01 eV, in place of 0.05. The FFT grids are set by hand, so that compared runs share them, and VASP warns wherever one is under its accurate size.", "definitions": "The binding energy is against the layers alone on the same lattice, per area of one interface, and a spacing is between the facing planes of atoms. The potential's step is the electrostatic potential in the vacuum above less that below, and so is positive where the dipole points up. An electron's vacuum level is that much higher below than above. The polarisation is the dipole per area, which is ε₀ times the step. The moved electrons are those that cross the middle of a gap as the layers are put together. A layer's edge is its highest filled or lowest empty state that lies mostly on its atoms, and is null if under 70% of that state does, if it may be a nearly free state, if the filled and empty bands cross, or if none was among the calculated bands.", "known_errors": ["These junctions weren't checked against measurements. The polar layer's strain moves its band edges, and a real junction would have a moiré in its place.", "These methods' gaps, HSE06's included, are usually under a free layer's quasiparticle gap, so they can close the gap, and move charge across it, where a real junction wouldn't."], "doubts": ["HSE06-D3(BJ)'s energy between the polarities is probably too large. In the first four junctions with Cu it was about twice r²SCAN+rVV10's, and nearly all from D3's pairwise term."], "layers_from_the_bottom": [{"layer": "CuGaP₂Se₆", "structure": "of CuInP₂S₆'s type", "r²SCAN+rVV10": {"own_lattice_constant_A": 6.317, "strain_percent": 0.81, "size_of_its_own_step_V": 0.356}}, {"layer": "ZrS₂", "structure": "octahedral (T)", "r²SCAN+rVV10": {"own_lattice_constant_A": 3.677, "strain_percent": 0.0, "size_of_its_own_step_V": 0.0}}], "polarities": {"its dipole towards the semiconductor, which lies on its side with the Cu": {"binding_energy_meV_per_A2": {"r²SCAN+rVV10": 17.76}, "spacing_A": {"r²SCAN+rVV10": 3.16, "rev-vdW-DF2": 3.07, "optB86b-vdW": 3.06}, "potential's_step_V": {"r²SCAN+rVV10": 0.223, "rev-vdW-DF2": 0.105, "optB86b-vdW": 0.104, "HSE06-D3(BJ)": 0.272}, "electrons_moved_up_to_the_semiconductor_1e12_per_cm2": {"r²SCAN+rVV10": [4.14]}, "gap_eV": {"r²SCAN+rVV10": 0.512, "HSE06": 1.056}, "valence_and_conduction_edges_against_the_vacuum_above_eV": {"r²SCAN+rVV10": [-5.803, -5.29], "HSE06": [-6.155, -5.1]}, "their_places_in_the_common_cell's_folded_zone": {"r²SCAN+rVV10": ["Γ, with 100% and 0% on the layers from the bottom", "M, with 2% and 98% on the layers from the bottom"], "rev-vdW-DF2 with spin–orbit coupling": ["Γ, with 99% and 1% on the layers from the bottom", "M, with 3% and 97% on the layers from the bottom"], "HSE06": ["K, with 100% and 0% on the layers from the bottom", "M, with 1% and 99% on the layers from the bottom"]}, "alignment": {"r²SCAN+rVV10": "staggered, with the valence edge on the polar layer and the conduction edge on the semiconductor", "rev-vdW-DF2": "staggered, with the valence edge on the polar layer and the conduction edge on the semiconductor", "rev-vdW-DF2 with spin–orbit coupling": "staggered, with the valence edge on the polar layer and the conduction edge on the semiconductor", "optB86b-vdW": "staggered, with the valence edge on the polar layer and the conduction edge on the semiconductor", "HSE06": "staggered, with the valence edge on the polar layer and the conduction edge on the semiconductor"}, "semiconductor's_valence_and_conduction_edges_over_the_polar_layer's_eV": {"r²SCAN+rVV10": [-1.026, -0.712], "rev-vdW-DF2": [-0.873, -0.634], "rev-vdW-DF2 with spin–orbit coupling": [-0.891, -0.64], "optB86b-vdW": [-0.887, -0.673], "HSE06": [-0.972, -0.799]}, "semiconductor's_edges_against_the_vacuum_below_the_polar_layer_eV": {"r²SCAN+rVV10": [-7.052, -5.513], "rev-vdW-DF2": [-6.725, -5.6], "rev-vdW-DF2 with spin–orbit coupling": [-6.678, -5.596], "optB86b-vdW": [-6.686, -5.563], "HSE06": [-7.399, -5.371]}}, "its dipole away from the semiconductor, which lies on its side without the Cu": {"binding_energy_meV_per_A2": {"r²SCAN+rVV10": 16.57}, "spacing_A": {"r²SCAN+rVV10": 3.15, "rev-vdW-DF2": 3.04, "optB86b-vdW": 3.05}, "potential's_step_V": {"r²SCAN+rVV10": -0.445, "rev-vdW-DF2": -0.45, "optB86b-vdW": -0.457, "HSE06-D3(BJ)": -0.396}, "electrons_moved_up_to_the_semiconductor_1e12_per_cm2": {"r²SCAN+rVV10": [3.06]}, "gap_eV": {"r²SCAN+rVV10": 0.809, "rev-vdW-DF2": 0.488, "rev-vdW-DF2 with spin–orbit coupling": 0.425, "optB86b-vdW": 0.471, "HSE06": 1.369}, "valence_and_conduction_edges_against_the_vacuum_above_eV": {"r²SCAN+rVV10": [-6.102, -5.293], "rev-vdW-DF2": [-5.991, -5.503], "rev-vdW-DF2 with spin–orbit coupling": [-5.928, -5.503], "optB86b-vdW": [-5.938, -5.467], "HSE06": [-6.471, -5.102]}, "their_places_in_the_common_cell's_folded_zone": {"r²SCAN+rVV10": ["Γ, with 100% and 0% on the layers from the bottom", "M, with 2% and 98% on the layers from the bottom"], "rev-vdW-DF2 with spin–orbit coupling": ["Γ, with 100% and 0% on the layers from the bottom", "M, with 3% and 97% on the layers from the bottom"], "HSE06": ["K, with 99% and 1% on the layers from the bottom", "M, with 1% and 99% on the layers from the bottom"]}, "alignment": {"r²SCAN+rVV10": "staggered, with the valence edge on the polar layer and the conduction edge on the semiconductor", "rev-vdW-DF2": "staggered, with the valence edge on the polar layer and the conduction edge on the semiconductor", "rev-vdW-DF2 with spin–orbit coupling": "staggered, with the valence edge on the polar layer and the conduction edge on the semiconductor", "optB86b-vdW": "staggered, with the valence edge on the polar layer and the conduction edge on the semiconductor", "HSE06": "staggered, with the valence edge on the polar layer and the conduction edge on the semiconductor"}, "semiconductor's_valence_and_conduction_edges_over_the_polar_layer's_eV": {"r²SCAN+rVV10": [-0.73, -0.38], "rev-vdW-DF2": [-0.637, -0.343], "rev-vdW-DF2 with spin–orbit coupling": [-0.656, -0.35], "optB86b-vdW": [-0.652, -0.385], "HSE06": [-0.661, -0.463]}, "semiconductor's_edges_against_the_vacuum_below_the_polar_layer_eV": {"r²SCAN+rVV10": [-6.387, -4.848], "rev-vdW-DF2": [-6.178, -5.053], "rev-vdW-DF2 with spin–orbit coupling": [-6.133, -5.053], "optB86b-vdW": [-6.134, -5.011], "HSE06": [-6.736, -4.706]}}}, "changes_as_the_dipole_turns_towards_the_semiconductor": {"energy_meV_per_A2": {"r²SCAN+rVV10": -1.19, "rev-vdW-DF2": -0.75, "optB86b-vdW": -0.78, "HSE06-D3(BJ)": -2.88}, "methods_agree_on_the_lower_polarity": "yes", "potential's_step_V": {"r²SCAN+rVV10": 0.668, "rev-vdW-DF2": 0.556, "optB86b-vdW": 0.561, "HSE06-D3(BJ)": 0.668}, "mean_electrostatic_potential_at_the_semiconductor's_atoms_over_the_polar_layer's_V": {"r²SCAN+rVV10": 0.32, "rev-vdW-DF2": 0.252, "rev-vdW-DF2 with spin–orbit coupling": 0.25, "optB86b-vdW": 0.255, "HSE06": 0.322}, "semiconductor's_valence_edge_over_the_polar_layer's_eV": {"r²SCAN+rVV10": -0.296, "rev-vdW-DF2": -0.235, "rev-vdW-DF2 with spin–orbit coupling": -0.235, "optB86b-vdW": -0.235, "HSE06": -0.311, "methods_agree_on_the_sign": "yes"}, "semiconductor's_conduction_edge_over_the_polar_layer's_eV": {"r²SCAN+rVV10": -0.332, "rev-vdW-DF2": -0.291, "rev-vdW-DF2 with spin–orbit coupling": -0.29, "optB86b-vdW": -0.289, "HSE06": -0.335, "methods_agree_on_the_sign": "yes"}}, "r²SCAN+rVV10_structure_with_the_dipole_towards_the_semiconductor": {"cell_A": [[5.515, -3.1841, 0.0], [5.515, 3.1841, 0.0], [0.0, 0.0, 24.0]], "fractional_positions": {"Cu": "0.0000 0.0000 0.4287", "Ga": "0.3333 0.3333 0.3637", "P": "0.6667 0.6667 0.4198; 0.6667 0.6667 0.3271", "Se": "0.6288 0.0204 0.4449; 0.3392 0.0030 0.3033; 0.3508 0.6288 0.4449; 0.6579 0.3392 0.3033; 0.0204 0.3508 0.4449; 0.0030 0.6579 0.3033", "S": "0.3332 0.9995 0.5765; 0.6662 0.0004 0.6967; 0.6673 0.3332 0.5765; 0.0004 0.3334 0.6967; 0.9995 0.6673 0.5765; 0.3334 0.6662 0.6967", "Zr": "0.0000 0.0000 0.6367; 0.3333 0.3333 0.6364; 0.6667 0.6667 0.6369"}}, "run_times": ["r²SCAN+rVV10 relaxation in VASP, 2 runs (3 atoms): 58 to 92 s each on 8 vCPUs (AMD EPYC, Intel Xeon).", "r²SCAN+rVV10 relaxation in VASP, 4 runs (10 atoms): 738 to 1,890 s each on 16 vCPUs (AMD EPYC, Intel Xeon).", "rev-vdW-DF2 relaxation in VASP (3 atoms): 82 s on 8 vCPUs (AMD EPYC).", "rev-vdW-DF2 relaxation in VASP, 16 runs (10 to 19 atoms): 379 to 1,505 s each on 16 vCPUs (AMD EPYC, Intel Xeon).", "r²SCAN+rVV10 relaxation in VASP, 2 runs (19 atoms): 1,157 to 2,827 s each on 32 vCPUs (AMD EPYC).", "r²SCAN+rVV10 single point and bands in VASP, 2 runs (19 atoms): 1,496 to 1,705 s each on 32 vCPUs (AMD EPYC).", "r²SCAN+rVV10 single points in VASP (9 atoms): 509 s on 16 vCPUs (AMD EPYC).", "rev-vdW-DF2 single point and bands in VASP, 2 runs (19 atoms): 889 to 1,243 s each on 32 vCPUs (AMD EPYC).", "rev-vdW-DF2 single point and bands with spin–orbit coupling in VASP, 3 runs (19 atoms): 3,880 to 5,055 s each on 32 vCPUs (AMD EPYC).", "rev-vdW-DF2 single points in VASP (9 atoms): 402 s on 8 vCPUs (Intel Xeon).", "optB86b-vdW relaxation in VASP (3 atoms): 89 s on 8 vCPUs (AMD EPYC).", "optB86b-vdW relaxation in VASP, 4 runs (10 to 19 atoms): 370 to 1,033 s each on 16 vCPUs (AMD EPYC, Intel Xeon).", "optB86b-vdW single point and bands in VASP, 3 runs (19 atoms): 929 to 1,360 s each on 32 vCPUs (AMD EPYC).", "optB86b-vdW single points in VASP (9 atoms): 427 s on 8 vCPUs (Intel Xeon).", "r²SCAN+rVV10 single points with spin in VASP, 2 runs (19 atoms): 2,435 to 2,530 s each on 32 vCPUs (AMD EPYC, Intel Xeon).", "r²SCAN+rVV10 single points of the layers, together and alone, in VASP, 2 runs (19 atoms): 780 to 814 s each on 32 vCPUs (AMD EPYC).", "HSE06-D3(BJ) single point in VASP, 2 runs (19 atoms): 893 to 1,351 s each on 32 vCPUs (AMD EPYC)."]}